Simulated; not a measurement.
{"subject": "Diffusion of Mo's own atoms along the coincidence interface of Mo(110) with Ru(0001)", "series": ["Solutes and the host's own atoms diffusing along the coincidence interface of Mo(110) with Ru(0001), in which the moving element changes", "Diffusion of the host's own atoms along interfaces of Mo (bcc), in which the liner or cap changes"], "method": "Plane-wave PAW r²SCAN, at a cutoff of 450 eV, with no spin–orbit coupling, zero-point energy, tunnelling or entropy. The periodic cell has 154 sites and one defect, 9.5 Å from its images. Its size is fixed, as are the atoms at its second interface, 13.3 Å away through the Mo and 8.7 Å on the other side. The perfect crystal's cell has 128 sites, and meshes that are about as dense. A learned potential proposed the defect's forms and the hops between them, some of several atoms at once, from 4.5 Å into the Mo, where heights are negative, to 1.0 Å beyond the interface. An optimiser of ours then relaxed on r²SCAN's forces the forms that might be lowest, and the forms and saddles of the lowest routes, aiming at 0.03 eV/Å, on 4 k-points and with a Gaussian smearing of 0.25 eV. Those runs had no spin. Each relaxed hop was traced from end to end, in steps that move no atom by more than about 1 Å, so a short one may have no points but its ends and its top. No frequencies were calculated. Each energy is a single point on 24 k-points, with a search for lower electronic states, extrapolated from a smearing of 0.15 eV. There the program solves a few k-points and interpolates to the rest, and the search's trials take a coarser mesh. The other methods are such single points on r²SCAN's deciding structures, on 24 k-points, scaled to their own volume of Mo: PBEsol (360 eV, lengths × 0.9932) and RPBE (360 eV, lengths × 1.008). Lengths, charges and moments are r²SCAN's. A route is a chain of hops that carries the defect on without end, at least partly along the named direction, and its migration barrier is its highest point over that defect's lowest form. An activation energy adds the cost of forming that defect, with the host's atoms taken from or given to the perfect crystal.", "known_errors": "In random cases without a gap, a second search, twice as hard and on another potential, changed the easiest direction's value by 0.03 eV on average (2% of the mean value), and by over 0.1 eV in 4 of 32, and the other direction's by 0.02 eV on average (1% of the mean value), and by over 0.1 eV in 3 of 32. In tests, mostly of metals' grain boundaries, a new search in a cell of about twice the area changed the easiest direction's value by 0.15 eV on average (8% of the mean value), and by over 0.1 eV in 7 of 12, and the other direction's by 0.13 eV on average (6% of the mean value), and by over 0.1 eV in 3 of 11. One ordered boundary or interface at 0 K isn't a real one, which is more disordered and has many routes.", "lab_check": "This sort missed its lab check, of activation energies along wires' interfaces. Differences between liners or caps were off by 0.39 eV, or 128% of their measured size. Real liners and caps are often amorphous, and ours are crystals.", "clean_interface": {"method": "r²SCAN", "surface_cells_of_wire_and_partner": [15, 16], "angle_between_their_shortest_lattice_vectors_deg": 24.7, "wire_strain_percent": 0, "partner_principal_strains_percent": [3.0, 0.9], "wire_thickness_A": 13.3, "partner_thickness_A": 8.6, "wire_atoms_in_a_full_layer": 15, "wire_atoms_added_at_the_interface": 0, "wires_outer_layers": [{"atoms": 15, "spacing_from_the_partners_first_layer_A": 2.27}], "pairs_across_the_interface": {"Mo-Ru": {"shortest_A": 2.43, "within_3.6_A": {"pairs_per_nm2": 51.3, "mean_A": 2.94}}}, "work_of_separation_J_m2": 4.95, "work_of_parting_one_layer_within_the_wire_J_m2": 5.99, "found_by": "learned potentials' searches over translations and the number of the wire's atoms, with the lowest forms relaxed in r²SCAN. The orientation and termination were chosen, and the interface was kept sharp."}, "doubts": ["Some of these results are doubtful; see the notes after them."], "in_the_perfect_crystal": [{"defect": "the Mo vacancy", "searched": {"PET-MAD": {"starts": 5, "forms": 1, "paths": 2}, "r²SCAN": {"forms": 1, "paths": 1}}, "forms": [{"form": "A", "emptiest_Mo_site_before_it_was_emptied": {"neighbours_A": {"Mo": [2.73, 2.73, 2.73, 2.73, 2.73, 2.73, 2.73, 2.73, 3.15, 3.15, 3.15, 3.15, 3.15, 3.15]}, "next_atom_beyond_those_A": 4.46, "Voronoi_volume_A3": 15.6}, "nearest_atom_to_that_site_now_A": 2.71, "over_the_lowest_form_eV": {"r²SCAN": 0.0}}], "formation_energy_eV": {"r²SCAN": 3.06, "PBEsol": 2.98, "RPBE": 2.76}, "main_hops": [{"hop": 1, "between_forms": ["A", "A"], "atoms_that_move_A": [["Mo", 2.7]], "Mo_at_the_top": {"neighbours_A": {"Mo": [2.65, 2.65, 2.66, 2.68, 2.68, 2.69]}, "next_atom_beyond_those_A": 3.27, "Voronoi_volume_A3": 19.3, "Bader_charge_e": 0.13}, "top_over_its_two_ends_eV": {"r²SCAN": [1.35, 1.35]}, "top_over_the_lowest_form_eV": {"r²SCAN": 1.35}}], "lowest_route_in_any_direction": {"hops_in_a_repeat": 1, "repeat_A": 2.74, "highest_hop": 1, "migration_barrier_eV": {"r²SCAN": 1.35, "PBEsol": 1.25, "RPBE": 1.19}}}, {"defect": "the Mo interstitial", "searched": {"PET-MAD": {"starts": 39, "forms": 3, "paths": 282}, "r²SCAN": {"forms": 3, "paths": 6, "further_tops_looked_at": 29}}, "forms": [{"form": "A", "Mo_atom_farthest_off_a_site": {"neighbours_A": {"Mo": [2.22, 2.28, 2.49, 2.63, 2.63, 2.77, 2.78]}, "next_atom_beyond_those_A": 3.04, "Voronoi_volume_A3": 13.9, "from_the_nearest_Mo_site_A": 1.11, "Bader_charge_e": -0.23}, "host_atoms_well_off_their_sites": 2, "over_the_lowest_form_eV": {"r²SCAN": 0.0}}, {"form": "B", "Mo_atom_farthest_off_a_site": {"neighbours_A": {"Mo": [2.22, 2.28, 2.49, 2.63, 2.63, 2.77, 2.77]}, "next_atom_beyond_those_A": 3.03, "Voronoi_volume_A3": 13.9, "from_the_nearest_Mo_site_A": 1.11, "Bader_charge_e": -0.23}, "host_atoms_well_off_their_sites": 2, "over_the_lowest_form_eV": {"r²SCAN": 0.0}}], "formation_energy_eV": {"r²SCAN": 7.97, "PBEsol": 7.82, "RPBE": 7.41}, "main_hops": [{"hop": 1, "between_forms": ["A", "B"], "atoms_that_move_A": [["Mo", 0.72]], "Mo_at_the_top": {"neighbours_A": {"Mo": [2.25, 2.25, 2.54, 2.54, 2.7, 2.7, 2.85, 2.86]}, "next_atom_beyond_those_A": 3.25, "Voronoi_volume_A3": 13.9, "Bader_charge_e": -0.26}, "top_over_its_two_ends_eV": {"r²SCAN": [0.07, 0.07]}, "top_over_the_lowest_form_eV": {"r²SCAN": 0.07}}], "lowest_route_in_any_direction": {"hops_in_a_repeat": 2, "repeat_A": 5.46, "highest_hop": 1, "migration_barrier_eV": {"r²SCAN": 0.07, "PBEsol": 0.05, "RPBE": 0.06}}}], "at_the_interface": [{"defect": "the Mo vacancy", "searched": {"PET-MAD": {"starts": 50, "forms": 20, "paths": 72}, "r²SCAN": {"forms": 8, "paths": 5}}, "forms": [{"form": "A", "emptiest_Mo_site_before_it_was_emptied": {"height_A": -1.14, "neighbours_A": {"Ru": [2.43], "Mo": [2.65, 2.69, 2.75, 2.75, 2.76, 2.82, 3.04, 3.1]}, "next_atom_beyond_those_A": 3.19, "Voronoi_volume_A3": 15.9}, "nearest_atom_to_that_site_now_A": 2.26, "over_the_lowest_form_eV": {"r²SCAN": 0.0}}, {"form": "B", "emptiest_Mo_site_before_it_was_emptied": {"height_A": -1.14, "neighbours_A": {"Ru": [2.43, 3.18, 3.18], "Mo": [2.68, 2.69, 2.69, 2.77, 2.81, 2.81, 3.0, 3.14, 3.14, 3.27]}, "next_atom_beyond_those_A": 3.64, "Voronoi_volume_A3": 15.9}, "nearest_atom_to_that_site_now_A": 2.25, "over_the_lowest_form_eV": {"r²SCAN": 0.15}}, {"form": "C", "emptiest_Mo_site_before_it_was_emptied": {"height_A": -1.12, "neighbours_A": {"Ru": [2.46, 2.98, 3.12], "Mo": [2.67, 2.7, 2.75, 2.75, 2.75, 2.77, 3.08, 3.14, 3.19]}, "next_atom_beyond_those_A": 3.23, "Voronoi_volume_A3": 15.7}, "nearest_atom_to_that_site_now_A": 2.3, "over_the_lowest_form_eV": {"r²SCAN": 0.44}}, {"form": "D", "emptiest_Mo_site_before_it_was_emptied": {"height_A": -1.15, "neighbours_A": {"Ru": [2.61, 2.82, 2.87], "Mo": [2.65, 2.68, 2.71, 2.72, 2.72, 2.73, 3.12, 3.15, 3.2, 3.21]}, "next_atom_beyond_those_A": 3.62, "Voronoi_volume_A3": 15.3}, "nearest_atom_to_that_site_now_A": 2.33, "over_the_lowest_form_eV": {"r²SCAN": 0.56}}, {"form": "E", "emptiest_Mo_site_before_it_was_emptied": {"height_A": -1.13, "neighbours_A": {"Ru": [2.51, 2.93, 3.03], "Mo": [2.68, 2.69, 2.71, 2.72, 2.75, 2.76, 3.12, 3.14, 3.2, 3.23]}, "next_atom_beyond_those_A": 3.53, "Voronoi_volume_A3": 15.6}, "nearest_atom_to_that_site_now_A": 2.38, "over_the_lowest_form_eV": {"r²SCAN": 0.57}}, {"form": "F", "emptiest_Mo_site_before_it_was_emptied": {"height_A": -1.11, "neighbours_A": {"Ru": [2.59, 2.7, 3.17, 3.32], "Mo": [2.71, 2.72, 2.72, 2.75, 2.81, 2.82, 3.08, 3.14, 3.16, 3.18]}, "next_atom_beyond_those_A": 4.19, "Voronoi_volume_A3": 15.8}, "nearest_atom_to_that_site_now_A": 2.5, "over_the_lowest_form_eV": {"r²SCAN": 0.65}}, {"form": "G", "emptiest_Mo_site_before_it_was_emptied": {"height_A": -1.17, "neighbours_A": {"Ru": [2.52, 2.91, 2.91], "Mo": [2.69, 2.73, 2.75, 2.75, 2.76, 2.76, 3.0, 3.13, 3.13, 3.19]}, "next_atom_beyond_those_A": 3.83, "Voronoi_volume_A3": 15.6}, "nearest_atom_to_that_site_now_A": 2.49, "over_the_lowest_form_eV": {"r²SCAN": 0.66}}, {"form": "H", "emptiest_Mo_site_before_it_was_emptied": {"height_A": -1.1, "neighbours_A": {"Mo": [2.67, 2.67, 2.71, 2.71, 2.75, 2.75, 3.16, 3.16, 3.19, 3.27], "Ru": [2.69, 2.69, 2.92, 3.38]}, "next_atom_beyond_those_A": 4.21, "Voronoi_volume_A3": 15.4}, "nearest_atom_to_that_site_now_A": 2.53, "over_the_lowest_form_eV": {"r²SCAN": 0.78}}], "formation_energy_eV": {"r²SCAN": 1.98, "PBEsol": 1.98, "RPBE": 1.75}, "main_hops": [{"hop": 1, "between_forms": ["B", "E"], "atoms_that_move_A": [["Mo", 2.5]], "Mo_at_the_top": {"height_A": -1.03, "neighbours_A": {"Ru": [2.47, 2.64, 2.87], "Mo": [2.65, 2.66, 2.71, 2.84, 3.1]}, "next_atom_beyond_those_A": 3.34, "Voronoi_volume_A3": 18.2, "Bader_charge_e": 0.37}, "top_over_its_two_ends_eV": {"r²SCAN": [0.87, 0.45]}, "top_over_the_lowest_form_eV": {"r²SCAN": 1.02}}, {"hop": 2, "between_forms": ["B", "F"], "atoms_that_move_A": [["Mo", 2.85]], "Mo_at_the_top": {"height_A": -1.1, "neighbours_A": {"Ru": [2.38, 2.93], "Mo": [2.57, 2.68, 2.86, 2.93, 2.96, 3.06]}, "next_atom_beyond_those_A": 3.21, "Voronoi_volume_A3": 18.2, "Bader_charge_e": 0.34}, "top_over_its_two_ends_eV": {"r²SCAN": [0.94, 0.43]}, "top_over_the_lowest_form_eV": {"r²SCAN": 1.08}}, {"hop": 3, "between_forms": ["A", "F"], "atoms_that_move_A": [["Mo", 2.95]], "Mo_at_the_top": {"height_A": -1.14, "neighbours_A": {"Ru": [2.39, 3.05], "Mo": [2.6, 2.66, 2.83, 2.86, 2.96, 3.08]}, "next_atom_beyond_those_A": 3.13, "Voronoi_volume_A3": 18.3, "Bader_charge_e": 0.31}, "top_over_its_two_ends_eV": {"r²SCAN": [1.12, 0.47]}, "top_over_the_lowest_form_eV": {"r²SCAN": 1.12}}, {"hop": 4, "between_forms": ["E", "D"], "atoms_that_move_A": [["Mo", 2.37]], "Mo_at_the_top": {"height_A": -1.06, "neighbours_A": {"Ru": [2.58, 2.61, 3.01, 3.24], "Mo": [2.66, 2.71, 2.74, 2.77, 2.97, 3.23]}, "next_atom_beyond_those_A": 3.33, "Voronoi_volume_A3": 18.0, "Bader_charge_e": 0.35}, "top_over_its_two_ends_eV": {"r²SCAN": [0.77, 0.78]}, "top_over_the_lowest_form_eV": {"r²SCAN": 1.34}}], "lowest_route_along_[-111]": {"hops_in_a_repeat": 5, "repeat_A": {"[-111]": 11.83, "[1-12]": 2.57}, "highest_hop": 4, "migration_barrier_eV": {"r²SCAN": 1.34, "PBEsol": 1.2, "RPBE": 1.19}}, "lowest_route_along_[1-12]": {"hops_in_a_repeat": 5, "repeat_A": {"[-111]": 11.83, "[1-12]": 2.57}, "highest_hop": 4, "migration_barrier_eV": {"r²SCAN": 1.34, "PBEsol": 1.2, "RPBE": 1.19}}}, {"defect": "the Mo interstitial", "searched": {"PET-MAD": {"starts": 274, "forms": 29, "paths": 256}, "r²SCAN": {"forms": 8, "paths": 3, "further_tops_looked_at": 15}}, "forms": [{"form": "A", "Mo_atom_farthest_off_a_site": {"height_A": -1.02, "neighbours_A": {"Mo": [2.59, 2.61, 2.62, 2.74, 2.78, 2.9, 3.01, 3.03, 3.2], "Ru": [2.67, 2.7, 2.73]}, "next_atom_beyond_those_A": 3.81, "Voronoi_volume_A3": 15.1, "from_the_nearest_Mo_site_A": 1.37, "Bader_charge_e": 0.23}, "host_atoms_well_off_their_sites": 8, "over_the_lowest_form_eV": {"r²SCAN": 0.0}}, {"form": "B", "Mo_atom_farthest_off_a_site": {"height_A": 0.63, "neighbours_A": {"Ru": [2.32, 2.32, 2.33, 2.62], "Mo": [2.43, 2.77]}, "next_atom_beyond_those_A": 2.95, "Voronoi_volume_A3": 13.8, "from_the_nearest_Mo_site_A": 1.92, "Bader_charge_e": 0.53}, "host_atoms_well_off_their_sites": 2, "over_the_lowest_form_eV": {"r²SCAN": 0.06}}, {"form": "C", "Mo_atom_farthest_off_a_site": {"height_A": 1.12, "neighbours_A": {"Ru": [2.36, 2.4, 2.47, 2.48, 2.59, 2.73, 3.04], "Mo": [2.59, 2.93]}, "next_atom_beyond_those_A": 3.36, "Voronoi_volume_A3": 13.9, "from_the_nearest_Mo_site_A": 2.38, "Bader_charge_e": 0.6}, "host_atoms_well_off_their_sites": 3, "over_the_lowest_form_eV": {"r²SCAN": 0.16}}, {"form": "D", "Mo_atom_farthest_off_a_site": {"height_A": -1.05, "neighbours_A": {"Mo": [2.43, 2.45, 2.62, 2.69, 2.71, 2.8], "Ru": [2.58, 2.79, 2.91]}, "next_atom_beyond_those_A": 3.22, "Voronoi_volume_A3": 14.8, "from_the_nearest_Mo_site_A": 1.23, "Bader_charge_e": 0.12}, "host_atoms_well_off_their_sites": 4, "over_the_lowest_form_eV": {"r²SCAN": 0.23}}, {"form": "E", "Mo_atom_farthest_off_a_site": {"height_A": -1.03, "neighbours_A": {"Mo": [2.43, 2.45, 2.6, 2.69, 2.71, 2.79], "Ru": [2.66, 2.69, 2.94]}, "next_atom_beyond_those_A": 3.21, "Voronoi_volume_A3": 14.7, "from_the_nearest_Mo_site_A": 1.37, "Bader_charge_e": 0.11}, "host_atoms_well_off_their_sites": 3, "over_the_lowest_form_eV": {"r²SCAN": 0.28}}, {"form": "F", "Mo_atom_farthest_off_a_site": {"height_A": 1.03, "neighbours_A": {"Ru": [2.3, 2.34, 2.45, 2.46, 2.7], "Mo": [2.63]}, "next_atom_beyond_those_A": 3.05, "Voronoi_volume_A3": 14.2, "from_the_nearest_Mo_site_A": 2.27, "Bader_charge_e": 0.62}, "host_atoms_well_off_their_sites": 3, "over_the_lowest_form_eV": {"r²SCAN": 0.53}}, {"form": "G", "Mo_atom_farthest_off_a_site": {"height_A": -0.94, "neighbours_A": {"Mo": [2.41, 2.41, 2.41, 2.64], "Ru": [2.56, 2.68, 2.95]}, "next_atom_beyond_those_A": 3.08, "Voronoi_volume_A3": 14.7, "from_the_nearest_Mo_site_A": 1.44, "Bader_charge_e": 0.18}, "host_atoms_well_off_their_sites": 2, "over_the_lowest_form_eV": {"r²SCAN": 0.57}}, {"form": "H", "Mo_atom_farthest_off_a_site": {"height_A": 0.46, "neighbours_A": {"Ru": [2.28, 2.3, 2.35, 2.73], "Mo": [2.52, 2.54, 2.55]}, "next_atom_beyond_those_A": 3.03, "Voronoi_volume_A3": 13.2, "from_the_nearest_Mo_site_A": 2.26, "Bader_charge_e": 0.43}, "host_atoms_well_off_their_sites": 1, "over_the_lowest_form_eV": {"r²SCAN": 0.95}}], "formation_energy_eV": {"r²SCAN": 3.44, "PBEsol": 2.83, "RPBE": 2.97}, "main_hops": [{"hop": 1, "between_forms": ["G", "D"], "atoms_that_move_A": [["Mo", 0.84]], "Mo_at_the_top": {"height_A": -0.94, "neighbours_A": {"Mo": [2.41, 2.41, 2.41, 2.64], "Ru": [2.56, 2.68, 2.95]}, "next_atom_beyond_those_A": 3.08, "Voronoi_volume_A3": 14.7, "Bader_charge_e": 0.18}, "top": "Its higher end, as no barrier was found between the two.", "top_over_its_two_ends_eV": {"r²SCAN": [0.0, 0.34]}, "top_over_the_lowest_form_eV": {"r²SCAN": 0.57}}, {"hop": 2, "between_forms": ["D", "D"], "atoms_that_move_A": [["Mo", 1.48], ["Mo", 1.48], ["Mo", 1.36], ["Mo", 1.36], ["Mo", 0.83], ["Mo", 0.83]], "Mo_at_the_top": {"height_A": -0.95, "neighbours_A": {"Mo": [2.41, 2.41, 2.43, 2.66], "Ru": [2.59, 2.67]}, "next_atom_beyond_those_A": 3.0, "Voronoi_volume_A3": 14.8, "Bader_charge_e": 0.18}, "top_over_its_two_ends_eV": {"r²SCAN": [0.59, 0.59]}, "top_over_the_lowest_form_eV": {"r²SCAN": 0.82}}, {"hop": 3, "between_forms": ["G", "D"], "atoms_that_move_A": [["Mo", 2.15], ["Mo", 1.95], ["Mo", 1.46], ["Mo", 1.27], ["Mo", 1.14]], "Mo_at_the_top": {"height_A": -0.95, "neighbours_A": {"Mo": [2.41, 2.41, 2.42, 2.62], "Ru": [2.57, 2.76, 2.82]}, "next_atom_beyond_those_A": 3.03, "Voronoi_volume_A3": 14.7, "Bader_charge_e": 0.18}, "top_over_its_two_ends_eV": {"r²SCAN": [0.74, 1.08]}, "top_over_the_lowest_form_eV": {"r²SCAN": 1.31}}], "lowest_route_along_[-111]": {"hops_in_a_repeat": 3, "repeat_A": {"[-111]": 6.37, "[1-12]": 10.29}, "highest_hop": 3, "migration_barrier_eV": {"r²SCAN": 1.31, "PBEsol": 1.77, "RPBE": 1.49}}, "lowest_route_along_[1-12]": {"hops_in_a_repeat": 3, "repeat_A": {"[-111]": 6.37, "[1-12]": 10.29}, "highest_hop": 3, "migration_barrier_eV": {"r²SCAN": 1.31, "PBEsol": 1.77, "RPBE": 1.49}}}], "result": {"in the perfect crystal": {"carried_in_r²SCAN_by": "the Mo vacancy", "activation_energy_eV": {"r²SCAN": 4.42, "PBEsol": 4.22, "RPBE": 3.95}}, "along [-111]": {"carried_in_r²SCAN_by": "the Mo vacancy", "activation_energy_eV": {"r²SCAN": 3.31, "PBEsol": 3.18, "RPBE": 2.94}}, "along [1-12]": {"carried_in_r²SCAN_by": "the Mo vacancy", "activation_energy_eV": {"r²SCAN": 3.31, "PBEsol": 3.18, "RPBE": 2.94}}, "easiest_direction_less_the_perfect_crystal_eV": {"r²SCAN": -1.1, "PBEsol": -1.04, "RPBE": -1.02}, "agreement": "The methods agree on the sign. In r²SCAN, PBEsol and RPBE the activation energy is lower along the interface. They span 0.08 eV, or 7% of the largest.", "log10_rates": {"about": "The common logarithm of (kT/h) exp(−E/kT), per second, with that activation energy as E. The prefactor is assumed, and entropies and correlation are left out, so it may be off by a few powers of ten.", "at_100_C": {"easiest direction": {"r²SCAN": -31.8, "PBEsol": -30.1, "RPBE": -26.8, "spread": 5.0}, "perfect crystal": {"r²SCAN": -46.8, "PBEsol": -44.1, "RPBE": -40.5, "spread": 6.3}}, "at_400_C": {"easiest direction": {"r²SCAN": -11.6, "PBEsol": -10.7, "RPBE": -8.9, "spread": 2.7}, "perfect crystal": {"r²SCAN": -19.9, "PBEsol": -18.4, "RPBE": -16.4, "spread": 3.5}}}}, "structures": {"of": "the Mo vacancy, at the interface, relaxed in r²SCAN", "cell_A": [[-5.4571, -7.7175, 0.0], [11.8238, -2.5725, 0.0], [-0.0549, -0.0776, 21.9907]], "interface_at_z_A": 11.0, "symbols": "Ru Ru Ru Ru Ru Ru Ru Ru Ru Ru Ru Ru Ru Ru Ru Ru Mo Mo Mo Mo Mo Mo Mo Mo Mo Mo Mo Mo Mo Mo Mo Ru Ru Ru Ru Ru Ru Ru Ru Ru Ru Ru Ru Ru Ru Ru Ru Ru Ru Ru Ru Ru Ru Ru Ru Ru Ru Ru Ru Ru Ru Ru Ru Ru Ru Ru Ru Ru Ru Ru Ru Ru Ru Ru Ru Ru Ru Ru Ru Mo Mo Mo Mo Mo Mo Mo Mo Mo Mo Mo Mo Mo Mo Mo Mo Mo Mo Mo Mo Mo Mo Mo Mo Mo Mo Mo Mo Mo Mo Mo Mo Mo Mo Mo Mo Mo Mo Mo Mo Mo Mo Mo Mo Mo Mo Mo Mo Mo Mo Mo Mo Mo Mo Mo Mo Mo Mo Mo Mo Mo Mo Mo Mo Mo Mo Mo Mo Mo Mo Mo Mo Mo Mo", "lowest_form_A": [[-4.12, 8.64, 18.44], [-11.72, 2.64, 18.4], [0.66, 8.27, 18.49], [-7.13, 1.98, 18.39], [-9.25, 3.71, 18.49], [0.15, 2.76, 18.44], [-2.31, 1.55, 18.52], [-4.58, 3.24, 18.42], [-6.79, 4.8, 18.42], [2.68, 3.8, 18.52], [-1.99, 4.21, 18.43], [-4.28, 6.01, 18.56], [-6.74, 7.57, 18.43], [3.0, 6.54, 18.44], [0.48, 5.59, 18.4], [-1.85, 7.04, 18.44], [-9.6, 2.37, 20.7], [1.36, 2.37, 20.7], [-6.78, 2.48, 20.73], [-7.78, 4.97, 20.73], [3.18, 4.98, 20.74], [-4.1, 2.36, 20.73], [-5.05, 4.92, 20.72], [-5.85, 7.53, 20.72], [4.89, 7.47, 20.71], [-1.38, 2.41, 20.74], [-2.33, 5.04, 20.72], [-3.19, 7.56, 20.73], [0.4, 4.86, 20.71], [-0.48, 7.5, 20.7], [2.23, 7.55, 20.7], [-2.67, 8.37, 12.15], [-10.3, 2.45, 12.1], [2.21, 7.96, 12.05], [-5.58, 1.98, 12.15], [-7.69, 3.48, 12.15], [1.69, 2.54, 12.02], [-0.73, 1.43, 12.13], [-3.05, 2.93, 12.18], [-5.25, 4.7, 12.08], [-7.63, 6.21, 12.14], [-0.59, 4.28, 12.18], [-2.75, 5.72, 12.14], [-5.16, 7.41, 12.08], [-7.32, 9.02, 12.05], [1.96, 5.28, 12.15], [-0.22, 6.93, 12.12], [-4.19, 8.67, 14.24], [-0.05, -0.01, 14.18], [0.65, 8.23, 14.26], [-7.13, 2.02, 14.24], [-9.34, 3.7, 14.23], [0.17, 2.75, 14.24], [-2.32, 1.56, 14.28], [-4.61, 3.23, 14.24], [-6.84, 4.82, 14.24], [2.66, 3.82, 14.27], [-2.12, 4.29, 14.26], [-4.35, 5.97, 14.26], [-6.69, 7.55, 14.2], [2.94, 6.57, 14.21], [0.43, 5.49, 14.26], [-1.84, 7.03, 14.25], [-2.58, 8.45, 16.31], [-10.23, 2.41, 16.29], [2.24, 7.99, 16.31], [-5.51, 1.93, 16.33], [-7.75, 3.51, 16.33], [1.76, 2.54, 16.31], [-0.72, 1.44, 16.33], [-3.02, 3.0, 16.35], [-5.24, 4.69, 16.3], [-7.56, 6.23, 16.34], [-0.47, 4.2, 16.34], [-2.76, 5.74, 16.34], [-5.09, 7.38, 16.32], [4.54, 6.45, 16.33], [2.04, 5.28, 16.33], [-0.27, 6.95, 16.3], [-4.95, 8.9, 0.96], [0.5, 1.17, 0.96], [-2.22, 8.9, 0.96], [-8.59, 3.75, 0.95], [2.32, 3.74, 0.96], [-4.95, 1.17, 0.96], [-5.86, 3.76, 0.99], [-6.76, 6.32, 0.97], [4.14, 6.32, 0.97], [-2.22, 1.17, 0.96], [-3.13, 3.75, 0.97], [-4.04, 6.33, 0.97], [-0.41, 3.74, 0.97], [-1.31, 6.32, 0.96], [1.41, 6.31, 0.96], [-5.84, 7.61, 3.19], [5.07, 7.6, 3.19], [-3.11, 7.61, 3.19], [-9.48, 2.47, 3.2], [1.43, 2.46, 3.18], [-0.38, 7.61, 3.19], [-6.75, 2.47, 3.19], [-7.67, 5.04, 3.19], [3.25, 5.04, 3.2], [2.34, 7.61, 3.19], [-4.02, 2.46, 3.19], [-4.93, 5.04, 3.2], [-1.29, 2.46, 3.2], [-2.2, 5.04, 3.2], [0.52, 5.03, 3.19], [-6.73, 6.33, 5.42], [4.18, 6.32, 5.42], [-4.0, 6.33, 5.44], [-4.91, 8.9, 5.42], [0.54, 1.18, 5.42], [-1.27, 6.32, 5.42], [-2.18, 8.9, 5.43], [-8.55, 3.75, 5.42], [2.36, 3.76, 5.42], [1.45, 6.33, 5.42], [-4.91, 1.18, 5.43], [-5.82, 3.75, 5.42], [-2.19, 1.18, 5.42], [-3.09, 3.76, 5.43], [-0.37, 3.75, 5.43], [-7.62, 5.06, 7.65], [3.31, 5.06, 7.66], [-4.89, 5.05, 7.65], [-5.82, 7.63, 7.66], [5.1, 7.6, 7.66], [-2.15, 5.04, 7.66], [-3.06, 7.62, 7.66], [-9.44, 2.47, 7.64], [1.48, 2.47, 7.63], [0.58, 5.04, 7.66], [-0.34, 7.61, 7.67], [-6.72, 2.48, 7.63], [2.41, 7.6, 7.67], [-3.98, 2.48, 7.66], [-1.26, 2.46, 7.65], [-8.59, 3.78, 9.86], [2.45, 3.81, 9.87], [-5.84, 3.73, 9.85], [-6.65, 6.39, 9.86], [-3.04, 3.82, 9.89], [-3.99, 6.32, 9.89], [-4.84, 8.87, 9.86], [0.56, 1.13, 9.84], [-0.28, 3.66, 9.85], [-1.25, 6.29, 9.89], [-2.1, 8.99, 9.87], [1.55, 6.35, 9.87], [-4.86, 1.14, 9.88], [-2.16, 1.19, 9.89]], "top_of_the_easiest_route_A": [[-4.12, 8.64, 18.44], [-11.72, 2.64, 18.4], [0.66, 8.27, 18.49], [-7.13, 1.98, 18.39], [-9.25, 3.71, 18.49], [0.15, 2.76, 18.44], [-2.31, 1.55, 18.52], [-4.58, 3.24, 18.42], [-6.79, 4.8, 18.42], [2.68, 3.8, 18.52], [-1.99, 4.21, 18.43], [-4.28, 6.01, 18.56], [-6.74, 7.57, 18.43], [3.0, 6.54, 18.44], [0.48, 5.59, 18.4], [-1.85, 7.04, 18.44], [-9.6, 2.37, 20.7], [1.36, 2.37, 20.7], [-6.78, 2.48, 20.73], [-7.78, 4.97, 20.73], [3.18, 4.98, 20.74], [-4.1, 2.36, 20.73], [-5.05, 4.92, 20.72], [-5.85, 7.53, 20.72], [4.89, 7.47, 20.71], [-1.38, 2.41, 20.74], [-2.33, 5.04, 20.72], [-3.19, 7.56, 20.73], [0.4, 4.86, 20.71], [-0.48, 7.5, 20.7], [2.23, 7.55, 20.7], [-2.59, 8.36, 12.08], [-10.27, 2.42, 12.14], [2.27, 7.95, 12.04], [-5.58, 2.01, 12.12], [-7.78, 3.53, 11.95], [1.71, 2.6, 12.11], [-0.64, 1.4, 12.0], [-3.0, 2.94, 12.17], [-5.22, 4.69, 12.03], [-7.6, 6.26, 12.19], [-0.55, 4.3, 12.14], [-2.74, 5.72, 12.14], [-5.1, 7.38, 12.16], [-7.2, 8.97, 12.22], [2.02, 5.3, 12.18], [-0.19, 6.93, 12.11], [-4.13, 8.65, 14.24], [0.0, 0.04, 14.25], [0.67, 8.24, 14.23], [-7.14, 2.07, 14.16], [-9.31, 3.71, 14.22], [0.16, 2.74, 14.23], [-2.27, 1.54, 14.25], [-4.59, 3.23, 14.22], [-6.84, 4.79, 14.19], [2.68, 3.83, 14.3], [-2.08, 4.29, 14.25], [-4.32, 5.95, 14.27], [-6.64, 7.52, 14.29], [2.96, 6.58, 14.26], [0.45, 5.49, 14.26], [-1.82, 7.03, 14.25], [-2.55, 8.46, 16.3], [-10.2, 2.4, 16.3], [2.25, 8.01, 16.31], [-5.51, 1.94, 16.32], [-7.73, 3.51, 16.32], [1.77, 2.53, 16.31], [-0.72, 1.45, 16.34], [-3.0, 3.0, 16.34], [-5.24, 4.68, 16.28], [-7.54, 6.21, 16.35], [-0.46, 4.2, 16.34], [-2.74, 5.74, 16.34], [-5.05, 7.37, 16.34], [4.55, 6.45, 16.34], [2.05, 5.28, 16.34], [-0.25, 6.96, 16.3], [-4.97, 8.9, 0.96], [0.48, 1.16, 0.96], [-2.24, 8.9, 0.96], [-8.61, 3.75, 0.95], [2.3, 3.74, 0.96], [-4.97, 1.17, 0.95], [-5.87, 3.75, 0.98], [-6.78, 6.32, 0.97], [4.12, 6.31, 0.97], [-2.24, 1.17, 0.96], [-3.15, 3.75, 0.97], [-4.06, 6.32, 0.98], [-0.42, 3.74, 0.97], [-1.33, 6.32, 0.96], [1.39, 6.31, 0.96], [-5.87, 7.6, 3.19], [5.04, 7.6, 3.19], [-3.14, 7.6, 3.2], [-9.51, 2.46, 3.19], [1.4, 2.45, 3.19], [-0.42, 7.6, 3.2], [-6.78, 2.46, 3.18], [-7.7, 5.03, 3.19], [3.22, 5.03, 3.19], [2.31, 7.6, 3.2], [-4.05, 2.46, 3.2], [-4.96, 5.03, 3.2], [-1.33, 2.46, 3.19], [-2.23, 5.03, 3.2], [0.49, 5.03, 3.19], [-6.78, 6.31, 5.44], [4.13, 6.31, 5.43], [-4.04, 6.31, 5.44], [-4.97, 8.88, 5.42], [0.49, 1.17, 5.41], [-1.32, 6.31, 5.44], [-2.23, 8.88, 5.42], [-8.59, 3.73, 5.41], [2.32, 3.74, 5.42], [1.4, 6.32, 5.44], [-4.96, 1.17, 5.42], [-5.87, 3.74, 5.42], [-2.22, 1.17, 5.42], [-3.13, 3.74, 5.44], [-0.42, 3.75, 5.43], [-7.71, 4.99, 7.7], [3.23, 5.02, 7.64], [-4.95, 5.03, 7.64], [-5.88, 7.58, 7.64], [5.06, 7.61, 7.69], [-2.21, 5.03, 7.68], [-3.14, 7.61, 7.68], [-9.54, 2.44, 7.62], [1.44, 2.46, 7.59], [0.51, 5.02, 7.67], [-0.43, 7.62, 7.69], [-6.77, 2.46, 7.61], [2.32, 7.6, 7.64], [-4.03, 2.45, 7.64], [-1.3, 2.44, 7.65], [2.42, 3.77, 9.91], [-5.85, 3.68, 9.8], [-6.74, 6.26, 9.88], [4.07, 6.33, 9.86], [-3.12, 3.8, 9.89], [-4.05, 6.32, 9.91], [-5.06, 8.78, 9.89], [1.53, 1.18, 9.93], [-0.3, 3.52, 9.87], [-1.34, 6.32, 9.9], [-2.34, 9.27, 9.86], [1.4, 6.31, 9.86], [-4.95, 1.12, 9.89], [-2.18, 1.22, 9.86]]}, "notes_on_the_results": {"doubts": ["For the Mo interstitial, at the interface: the host can rebuild around it into a structure that is 0.29 eV lower in r²SCAN, at the relaxations' settings. That was set aside, so its forms here are only metastable, and a route through rebuilt ones might have a lower top.", "For the Mo interstitial, at the interface: its highest hop along [-111] moves 5 atoms at once, by 8.0 Å in all, in a cell only 9.5 Å wide, so its barrier may depend on that width.", "For the Mo interstitial, at the interface: its highest hop along [1-12] moves 5 atoms at once, by 8.0 Å in all, in a cell only 9.5 Å wide, so its barrier may depend on that width."]}, "run_times": ["search for forms and paths on the learned potential PET-MAD, 3 runs (129 to 155 atoms): 23 to 3,677 s each on 16 vCPUs (AMD EPYC, Intel Xeon).", "r²SCAN relaxations of forms, paths and saddles in the DFT code, 59 runs (127 to 155 atoms): 162 to 8,907 s each on 8 vCPUs (AMD EPYC, AMD EPYC 9755, Intel Xeon).", "search for forms and paths on the learned potential PET-MAD, 26 runs (127 to 155 atoms): 2 to 1,965 s each on 8 vCPUs (AMD EPYC, Intel Xeon).", "r²SCAN single point, with a search for lower electronic states, in the DFT code, 14 runs (127 to 154 atoms): 33 to 72 s each on one H200.", "PBEsol stresses of the perfect crystal, for its lattice, in the DFT code (1 atoms): 5 s on 16 vCPUs (AMD EPYC).", "PBEsol single point, with a search for lower electronic states, in the DFT code, 6 runs (127 to 154 atoms): 24 to 32 s each on one H200.", "RPBE stresses of the perfect crystal, for its lattice, in the DFT code (1 atoms): 4 s on 16 vCPUs (AMD EPYC).", "RPBE single point, with a search for lower electronic states, in the DFT code, 6 runs (127 to 154 atoms): 14 to 37 s each on one H200.", "r²SCAN single point, with a search for lower electronic states, in the DFT code, 7 runs (127 to 155 atoms): 32 to 88 s each on one H100.", "r²SCAN single point, with a search for lower electronic states, in the DFT code, 8 runs (128 to 155 atoms): 265 to 2,477 s each on 16 vCPUs (AMD EPYC, Intel Xeon).", "PBEsol single point, with a search for lower electronic states, in the DFT code, 3 runs (155 atoms): 636 to 2,324 s each on 16 vCPUs (AMD EPYC, Intel Xeon).", "RPBE single point, with a search for lower electronic states, in the DFT code, 3 runs (155 atoms): 619 to 2,287 s each on 16 vCPUs (AMD EPYC, Intel Xeon).", "r²SCAN relaxations of forms, paths and saddles in the DFT code, 2 runs (129 atoms): 15 to 31 s each on one H100.", "PBEsol single point, with a search for lower electronic states, in the DFT code, 3 runs (129 atoms): 24 to 27 s each on one H100.", "RPBE single point, with a search for lower electronic states, in the DFT code, 3 runs (129 atoms): 20 to 22 s each on one H100."]}